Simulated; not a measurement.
{"film": "amorphous In–W oxide (In:W = 14:1)", "defect": "an oxygen vacancy", "series": "Oxygen vacancies in amorphous In–W oxide (In:W = 14:1), from site to site", "method": "Plane-wave PAW DFT in our DFT code, at the one k-point (¼, ¼, ¼) and at the film's own fixed lattice. r²SCAN found the structures, with the middle of a smooth cutoff at 330 eV in the searches and then at 540 eV. HSE06, DD-PBE0 and HISS are single points at those structures, at 510 eV. DD-PBE0 has 1/ε∞ = 0.24 of exact exchange, by the film's calculated ε∞, and HISS is a double range-separated hybrid. An even number of electrons was relaxed without spin, and then tested for a lower magnetic state in r²SCAN, but in the hybrids' single points only at saddles with a narrow gap, and where W has about a fifth or more of r²SCAN's highest filled level. \"HSE06, relaxed\" is no single point, but has each structure converged again in HSE06. At each charge DFT relaxed starting structures about the site, and for a full shell that stayed there a learned potential proposed more. The lowest form at the site was taken, which needn't be the lowest in the cell. Where hops were searched, it then settled, step by step, into any lower minimum that it reaches with its electrons kept, either over less than 0.2 eV or, if that minimum is no hop away, by a way no higher than its lowest hop. Values are for the settled form unless they say otherwise. No search was made for single electrons on one or two W ions, which r²SCAN may not hold. A vacancy lies at that O site of the perfect film which is left over when all O are matched to those by the least movement, so it can move while trapped electrons stay on some of the same metals. An ionised one often settles at another site, and its main level then includes that move. Annealing, which wasn't done, would let an ionised one find lower sites and the glass close up further about it, and so raise its levels. Where no other start held two electrons, some moved metals or an O by 1 to 3 Å to make room for them, and how fast such a form arises is unknown. A hop moves an O or H by over 1.5 Å to another site, or changes what an H is bonded to. It keeps any trapped electrons at every minimum and saddle on its way, and in r²SCAN has a barrier back of at least 0.15 eV. Its barrier is r²SCAN's highest saddle over the start, with no zero-point energy or correction for images. Where it has several, those within 0.1 eV of that one were tested too, and some lower ones, as where its prefactor is large. Its rate adds the waiting time over any of them that lengthens the wait by a quarter or more in some method. An untested one may still be the slowest. A rate is along that one way, and counts no time in any minimum but the start. A hop's end may fall further. A single hop may be undone, so these aren't the activation energies of diffusion. Climbing-image nudged elastic bands (NEBs) ran towards the likeliest neighbouring minima. A saddle was sought at each hump, and any that converged was relaxed down both sides, until saddles, or NEBs with no hump, joined the two ends, or a few rounds had run. The lowest hops found are given, with each sort of end in turn. Rates are from harmonic transition-state theory with quantum modes and no thermal expansion, times Skodje and Truhlar's tunnelling factor for a parabolic barrier. A prefactor is one saddle's rate divided by exp(−barrier/kT), so it includes the zero-point energy, which the barrier leaves out. Every method's rate has r²SCAN's prefactor, in which any other mode within 15 cm⁻¹ of zero counts as 15. The modes are the whole cell's, at the lower cutoff. Structures and charges are r²SCAN's. A metal counts as bonded to O and to H within 2.65 and 2.45 Å for In and 2.55 and 2.25 Å for W. A bond to O is broken or made if it passes that by 0.15 Å on both sides. Coordinates are in Å from the O, the vacant site, the H or the middle of two H.", "film's_making": "The film is modelled by 6 cubic and periodic cells of 156 atoms, with no surface and no hydrogen of their own. They're fully oxidised (In at +3, W at +6), so no cation dopes them, and they have no carriers. A learned potential cooled each from a melt, at 30 K/ps from 1,900 to 700 K, at no pressure. Its cations began mixed at random, and cells so small can't show whether they would separate. 1 more of this film's cells was dropped for beginning to crystallise. r²SCAN relaxed the cells to zero pressure, though a cube keeps a shear stress, mostly of 1 to 2 GPa, and aged them: it put a vacancy (neutral, and +2) or a proton at each O, or a hydride beside each metal atom, relaxed, undid that and relaxed again, and kept forms that were over 0.04 eV lower with no O–O or metal–metal bond. A wider search can still find lower ones. A sputtered or ALD film isn't made so, and its structure may differ.", "known_errors": "A random sample of defects was repeated, across some tens of amorphous oxides of In or Sn with various other cations. At the same structures, 55 r²SCAN barriers differed in VASP by 0.04 eV (root mean square; 5% of their mean). Against the RPA at the same structures, 227 barriers differed by 14% of their mean in r²SCAN, 8% in HSE06, 7% in DD-PBE0 and 18% in HISS (root mean squares). On average r²SCAN's were 7% lower, and HISS's 7% higher. The following tests are of the same methods in amorphous In–Ga–Zn oxides, and not in this film. At 34 sites r²SCAN's search was repeated with twice the effort and another seed. Of their 50 lowest barriers, 37 stayed within 0.05 eV. The rest moved by a median of 24%, and three several-fold, mostly as the defect began in another form. At the full cutoff and with opposite finite differences, 12 hops' r²SCAN prefactors moved by 0.08 of a decade (root mean square; 20%), but the harmonic approximation itself wasn't tested. Converged again in cells eight times as large, in r²SCAN at the lower cutoff, 61 barriers moved by 0.10 eV (root mean square; 12% of their mean), and most where the defect rearranges the film widely. Nine more had saddles whose filled level lay over r²SCAN's conduction edge or within 0.3 eV of it, and at least four of those ionised. Even with their electrons kept at the defect, the nine fell by 25% on average (17% in HSE06 at those structures), and two by over 75%. ", "lab_check": "Nothing that this method gives for defects in this film has been checked against measurements. Against six measured amorphous oxides with Sn or Mg, HSE06's gaps were on average 31% too narrow, and HISS's and DD-PBE0's 12 and 15% off (root mean squares). What follows is of the same method in oxides of In, Ga and Zn alone. We found no measured barrier or rate that is known to be this defect's, so these values are unchecked. Models of films' anneals and transistors' drift that were built on like calculations have missed their tests against measurements.", "cell": {"atoms": "In56 W4 O96", "side_Å": 12.7, "film's_density_g/cm³": 7.04}, "site": "cell 4, site 150 (In4), an O that was chosen at random, apart from its cell's others, but its defect then led to a lower form of the cell, in which it needn't be a typical one", "charges": [{"charge": "+2", "start": {"vacant_O_site_in_the_perfect_film,_which_isn't_the_chosen_one": {"its_metals_(and_how_many_O_each_has)": "In at 2.11 Å (6 O), In at 2.14 Å (5 O), In at 2.15 Å (5 O), In at 2.22 Å (5 O)", "Bader_charge_e": -1.29, "electron's_potential_energy_over_the_mean_at_O_eV": 0.19}}, "search": "21 relaxations at neighbouring places, 60 NEBs and 63 saddles", "hops": [{"hop": "the vacancy moves", "saddles_on_the_way": 3, "film's_change": {"furthest_move": "O by 2.52 Å", "move_over_0.5_Å": "10 O and 3 In", "bonds_broken": "11 In–O", "bonds_made": "9 In–O"}, "saddle": {"its_unstable_mode_moves_most": "O", "moving_O's_metals": "In at 1.98 Å (4 O), In at 2.13 Å (6 O), In at 2.63 Å (6 O)", "atoms_within_3.5_Å_of_the_moving_O_xyz": "O 0.00 0.00 0.00; In 0.24 -0.54 1.89; In 1.56 0.47 -1.37; O -0.40 0.83 -2.35; In -0.94 -1.47 -1.97; O -2.44 -0.57 1.31; O 1.12 -1.58 -2.07; In -0.56 2.60 1.53; O -0.71 1.03 2.81; O 3.11 -0.61 -0.41; O 2.14 0.25 2.49; In -1.84 2.27 -1.73; O -0.72 3.34 -0.40", "imaginary_wavenumber_cm⁻¹": 128}, "end": {"metals_about_the_emptied_site": "In3"}, "end_over_the_start_eV": {"r²SCAN": -0.24, "HSE06": -0.36, "DD-PBE0": -0.35, "HISS": -0.43, "HSE06, relaxed": -0.38}, "barrier_eV": {"r²SCAN": 0.5, "HSE06": 0.49, "DD-PBE0": 0.48, "HISS": 0.59, "HSE06, relaxed": 0.44}, "barrier's_range_across_methods": {"eV": 0.15, "percent_of_their_mean": 29}, "zero-point_change_eV": -0.02, "other_saddles_that_slow_it": [{"over_r²SCAN's_highest_eV": {"r²SCAN": -0.12, "HSE06": -0.07, "DD-PBE0": -0.07, "HISS": -0.03}, "imaginary_wavenumber_cm⁻¹": 111, "zero-point_change_eV": -0.03, "prefactor_THz": {"100 °C": 10.0, "250 °C": 9.4, "400 °C": 9.1}}], "rates": {"100 °C": {"prefactor_THz": 44.0, "log10_of_the_rate_per_second": {"r²SCAN": 6.8, "HSE06": 6.8, "DD-PBE0": 6.9, "HISS": 5.3, "HSE06, relaxed": 7.5}, "range_in_decades": 2.2}, "250 °C": {"prefactor_THz": 43.0, "log10_of_the_rate_per_second": {"r²SCAN": 8.7, "HSE06": 8.6, "DD-PBE0": 8.7, "HISS": 7.5, "HSE06, relaxed": 9.1}, "range_in_decades": 1.6}, "400 °C": {"prefactor_THz": 42.0, "log10_of_the_rate_per_second": {"r²SCAN": 9.7, "HSE06": 9.6, "DD-PBE0": 9.6, "HISS": 8.7, "HSE06, relaxed": 9.9}, "range_in_decades": 1.3}}, "notes": ["Its rates count the other saddle given too, while the barrier and the prefactor beside them are those of r²SCAN's highest alone. A height over it is from single points at both saddles, as the search left them, with spin tested only at a narrow gap. Relaxed HSE06 takes HSE06's."]}, {"hop": "the vacancy moves", "saddles_on_the_way": 5, "film's_change": {"furthest_move": "O by 2.99 Å", "move_over_0.5_Å": "23 O, 4 In and 2 W", "bonds_broken": "21 In–O and 1 W–O", "bonds_made": "20 In–O and 1 W–O"}, "saddle": {"its_unstable_mode_moves_most": "O", "moving_O's_metals": "W at 1.86 Å (6 O), In at 2.29 Å (6 O), In at 2.44 Å (5 O)", "atoms_within_3.5_Å_of_the_moving_O_xyz": "O 0.00 0.00 0.00; W -1.37 -0.13 1.26; In -0.09 1.26 -1.91; In 0.96 1.96 1.08; O 0.26 -0.44 2.42; O -1.14 1.76 1.36; O -2.51 -0.47 -0.06; O -0.83 -0.68 -2.54; O 2.56 0.63 0.80; In 2.05 -1.31 1.48; O 2.18 -1.98 -0.64; O 1.85 0.53 -2.35; O 0.91 2.80 -0.77; In 0.57 -2.20 -2.08; O -1.07 -3.05 -0.78", "imaginary_wavenumber_cm⁻¹": 58}, "end": {"metals_about_the_emptied_site": "In3"}, "end_over_the_start_eV": {"r²SCAN": -0.24, "HSE06": -0.3, "DD-PBE0": -0.3, "HISS": -0.29, "HSE06, relaxed": -0.31}, "barrier_eV": {"r²SCAN": 1.04, "HSE06": 1.0, "DD-PBE0": 1.0, "HISS": 1.09, "HSE06, relaxed": 0.98}, "barrier's_range_across_methods": {"eV": 0.1, "percent_of_their_mean": 10}, "zero-point_change_eV": 0.0, "rates": {"100 °C": {"prefactor_THz": 3.0, "log10_of_the_rate_per_second": {"r²SCAN": -1.5, "HSE06": -1.0, "DD-PBE0": -1.0, "HISS": -2.2, "HSE06, relaxed": -0.8}, "range_in_decades": 1.4}, "250 °C": {"prefactor_THz": 3.2, "log10_of_the_rate_per_second": {"r²SCAN": 2.5, "HSE06": 2.9, "DD-PBE0": 2.9, "HISS": 2.0, "HSE06, relaxed": 3.0}, "range_in_decades": 1.0}, "400 °C": {"prefactor_THz": 3.3, "log10_of_the_rate_per_second": {"r²SCAN": 4.8, "HSE06": 5.0, "DD-PBE0": 5.0, "HISS": 4.4, "HSE06, relaxed": 5.2}, "range_in_decades": 0.8}}}, {"hop": "the vacancy moves", "saddles_on_the_way": 5, "film's_change": {"furthest_move": "O by 2.02 Å", "move_over_0.5_Å": "19 O and 5 In", "bonds_broken": "20 In–O and 1 W–O", "bonds_made": "16 In–O"}, "saddle": {"its_unstable_mode_moves_most": "O", "moving_O's_metals": "In at 2.03 Å (5 O), In at 2.05 Å (6 O)", "atoms_within_3.5_Å_of_the_moving_O_xyz": "O 0.00 0.00 0.00; In 0.08 -0.05 -2.03; In -1.33 1.03 1.17; O 2.11 -1.12 1.00; In -0.39 -2.12 1.56; O -2.10 -0.98 1.69; O -0.09 0.50 2.91; In 1.99 0.58 2.18; O 2.18 0.82 -1.97; O -1.93 -0.66 -2.33; O -0.94 2.40 -1.74; In 1.52 2.54 -1.05; In 2.83 -0.98 -0.97; O 1.27 -1.77 -2.40; O -3.14 1.00 -0.16; O 2.01 2.51 0.99", "imaginary_wavenumber_cm⁻¹": 123}, "end": {"metals_about_the_emptied_site": "In2W"}, "end_over_the_start_eV": {"r²SCAN": 0.36, "HSE06": 0.3, "DD-PBE0": 0.29, "HISS": 0.33, "HSE06, relaxed": 0.26}, "barrier_eV": {"r²SCAN": 1.05, "HSE06": 1.17, "DD-PBE0": 1.15, "HISS": 1.39, "HSE06, relaxed": 1.12}, "barrier's_range_across_methods": {"eV": 0.34, "percent_of_their_mean": 29}, "zero-point_change_eV": -0.07, "rates": {"100 °C": {"prefactor_THz": 9500.0, "log10_of_the_rate_per_second": {"r²SCAN": 1.7, "HSE06": 0.2, "DD-PBE0": 0.4, "HISS": -2.8, "HSE06, relaxed": 0.9}, "range_in_decades": 4.6}, "250 °C": {"prefactor_THz": 8400.0, "log10_of_the_rate_per_second": {"r²SCAN": 5.8, "HSE06": 4.7, "DD-PBE0": 4.8, "HISS": 2.5, "HSE06, relaxed": 5.2}, "range_in_decades": 3.3}, "400 °C": {"prefactor_THz": 8000.0, "log10_of_the_rate_per_second": {"r²SCAN": 8.0, "HSE06": 7.1, "DD-PBE0": 7.3, "HISS": 5.5, "HSE06, relaxed": 7.5}, "range_in_decades": 2.5}}, "notes": ["Its prefactor is unusually large, as the modes are much softer at the saddle. The harmonic rate may be too high, or another of its saddles may limit it."]}]}, {"charge": "0", "start": {"vacant_O_site_in_the_perfect_film": {"its_metals_(and_how_many_O_each_has)": "In at 2.12 Å (6 O), In at 2.22 Å (5 O), In at 2.24 Å (6 O), In at 2.24 Å (6 O)", "Bader_charge_e": -1.27, "electron's_potential_energy_over_the_mean_at_O_eV": -0.13}, "trapped_electrons": {"of_the_highest_filled_level": "In with 4 O has 23% (and gains 0.67 e), In with 4 O has 14% (and gains 0.42 e)", "closest_of_those_metals": "In–In at 2.81 Å, against 3.62 in the perfect film"}}, "search": "14 relaxations at neighbouring places, 15 NEBs and 15 saddles", "ionising": "It can give electrons to the conduction band. In r²SCAN the lowest such way found has its top 0.32 eV over the start. That is only an upper bound, and has no rate, since the band lies well over its true edge at this k-point. That way is lower than any hop that was found at this charge, so in r²SCAN it would probably ionise first.", "hops": [{"hop": "the vacancy moves", "saddles_on_the_way": 2, "film's_change": {"furthest_move": "O by 3.57 Å", "move_over_0.5_Å": "2 O and 2 In", "bonds_broken": "4 In–O", "bonds_made": "8 In–O"}, "saddle": {"its_unstable_mode_moves_most": "O", "moving_O's_metals": "In at 2.09 Å (5 O), In at 2.19 Å (5 O), In at 2.34 Å (6 O), In at 2.50 Å (4 O)", "atoms_within_3.5_Å_of_the_moving_O_xyz": "O 0.00 0.00 0.00; In -1.29 0.89 -1.39; In 0.22 -2.18 0.10; In 0.83 1.21 1.82; In 2.02 0.32 -1.44; O 1.06 -1.70 -1.77; O 2.37 -0.26 1.42; O -1.01 0.68 2.58; In -2.22 -1.00 1.98; O -0.06 2.57 -1.86; O -2.17 2.32 -0.15; O -0.72 -2.52 1.89", "imaginary_wavenumber_cm⁻¹": 140}, "end": {"trapped_electrons": {"of_the_highest_filled_level": "In with 3 O has 17% (and gains 0.59 e), In with 5 O has 16% (and gains 0.53 e)", "closest_of_those_metals": "In–In at 2.90 Å, against 3.54 in the perfect film"}, "metals_about_the_emptied_site": "In4"}, "end_over_the_start_eV": {"r²SCAN": 0.26, "HSE06": 0.23, "DD-PBE0": 0.23, "HISS": 0.23, "HSE06, relaxed": 0.25}, "barrier_eV": {"r²SCAN": 1.37, "HSE06": 1.84, "DD-PBE0": 1.86, "HISS": 2.63, "HSE06, relaxed": 1.86}, "barrier's_range_across_methods": {"eV": 1.27, "percent_of_their_mean": 66}, "zero-point_change_eV": -0.13, "rates": {"100 °C": {"prefactor_THz": 180.0, "log10_of_the_rate_per_second": {"DD-PBE0": -10.9}}, "250 °C": {"prefactor_THz": 97.0, "log10_of_the_rate_per_second": {"DD-PBE0": -4.0}}, "400 °C": {"prefactor_THz": 74.0, "log10_of_the_rate_per_second": {"DD-PBE0": -0.1}}}, "notes": ["At the saddle, in r²SCAN, HSE06, HISS and relaxed HSE06, the highest filled level lies over the conduction edge or within 0.3 eV of it, so in a larger cell the band may take its electrons."]}], "notes": ["The search went on past any minimum in which its electrons stayed on the same two metals, or in the same lone pair of a Sn, Sb or Ge, and counted that as its own site."]}], "note_on_the_runs": "A run of rough relaxations has up to four, with the time of all and the steps of the longest.", "run_times": ["rough r²SCAN relaxations of a search, in our DFT code, 20 runs (155 atoms): 151 to 1,139 s each on 4 vCPUs (AMD EPYC, Intel Xeon).", "rough r²SCAN bands, with their saddles and descents, in our DFT code, 118 runs (155 atoms): 178 to 5,871 s each on 4 vCPUs (AMD EPYC, Intel Xeon).", "r²SCAN saddle search and single point, in our DFT code, 6 runs (155 atoms): 577 to 1,084 s each on 8 vCPUs (Intel Xeon).", "single points in HSE06, DD-PBE0, HISS, with the search for lower states, in our DFT code, 8 runs (155 atoms): 44 to 194 s each on one H100.", "HSE06 saddle search and single point, in our DFT code, 4 runs (155 atoms): 35 to 48 s each on one H100.", "r²SCAN relaxation and single point, in our DFT code, 4 runs (155 atoms): 582 to 858 s each on 8 vCPUs (Intel Xeon).", "HSE06 relaxation and single point, in our DFT code, 4 runs (155 atoms): 24 to 30 s each on one H100.", "the whole cell's rough r²SCAN force constants, by finite differences, in our DFT code, 7 runs (155 atoms): 157 to 187 s each on one H100.", "single points in r²SCAN, HSE06, DD-PBE0, HISS, with the search for lower states, in our DFT code, 2 runs (155 atoms): 60 to 75 s each on one H100."]}